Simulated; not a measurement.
{"formula": "Sc5Te6", "space_group": "P-3m1", "property": "orbital make-up of the electronic states", "method": {"name": "r²SCAN+rVV10, with Löwdin's projections of the states", "program": "our DFT code", "known_error": "In our tests on 61 crystals, our DFT code and VASP agreed within 0.05 eV on a centre and 1 point on a share nine times in ten, but another choice of orbitals often changes a share by 10 to 60% of itself, and typically moves a centre by 0.1 eV, or by 0.3 for an early metal's d and 0.7 for a metal's p."}, "notes": ["Our DFT code projects the states on free atoms' orbitals, made orthogonal by Löwdin's method, and our own script averages over energy, so counts and shares are approximate.", "A shell's centre is the mean energy of the middle 80% of its filled states, over all its element's atoms, and its marks are the means around their 10% and 90% points. Its count includes its share of the bonds, so a formally empty shell has one too.", "Energies are from the Fermi level, and states are counted down to −17 eV. A shell may have gaps between its marks, so its centre is a mean and needn't be a level. Weight in a distant band can pull a mark far out, and the centre too.", "Densities of states are of both spins, and are converged to about 5%, except beside narrow peaks and in dips. Those at the Fermi level are averaged over about 0.1 eV, so beside a steep edge they take in its tail.", "The rest of the states lies in shells that aren't named, such as most elements' outer s, or in no orbital, as between the atoms. Most metals' empty p shells aren't projected on, so their neighbours' counts and shares take in part of that weight.", "The d shell of Sc is wide enough to take in part of the neighbours' states, so its weight in the filled states and at the Fermi level can be too high.", "These states are calculated without spin–orbit coupling, which would split Te 5p."], "structure": {"cell": {"a": 12.401, "c": 6.744}, "sites": [["Sc", "1a", 0, 0, 0], ["Sc", "2d", "1/3", "2/3", 0.4975], ["Sc", "6g", 0.329, 0, 0], ["Sc", "6h", 0.3372, 0, 0.5], ["Te", "6i", 0.1089, 0.8911, 0.2562], ["Te", "6i", 0.2242, 0.7758, 0.7521], ["Te", "6i", 0.4425, 0.5575, 0.2425]], "relaxed_in": "r²SCAN+rVV10", "starting_structure": "a guess, made by putting other elements into another crystal's structure, and relaxing or resizing it with learned potentials"}, "values": {"filled_shells": {"Sc 3d": {"electrons_per_atom": 1.9, "centre_eV": -2.83, "lower_mark_eV": null, "upper_mark_eV": -0.2}, "Te 5s": {"electrons_per_atom": 1.7, "centre_eV": -12.21, "lower_mark_eV": -12.8, "upper_mark_eV": -11.4}, "Te 5p": {"electrons_per_atom": 4.7, "centre_eV": -3.84, "lower_mark_eV": -5.4, "upper_mark_eV": -2.5}}, "states_at_the_fermi_level_per_eV_per_atom": 0.51, "mean_states_per_eV_per_atom_in_ranges_from_the_fermi_level": {"−1.5 to 0 eV": 0.19, "−0.3 to 0 eV": 0.4, "0 to 0.3 eV": 0.62, "0 to 1.5 eV": 1.21}, "shares_at_the_fermi_level_percent": {"Sc 3d": 87, "Te 5p": 6, "the rest": 7}, "states_at_the_fermi_level_per_eV_per_atom_of_its_element": {"Sc 3d": 0.98, "Te 5s": 0.001, "Te 5p": 0.053}}, "ground_state": {"method": "r²SCAN+rVV10", "program": "our DFT code", "energy_above_hull_meV_per_atom": 0, "magnetic_order": "none"}, "notes_on_the_results": {"notes": ["Part of Sc 3d lies far down, among the s bands, which pull its lower mark down to −7.4 eV, so that isn't given as a value.", "Within 1.5 eV of the Fermi level the density of states, per eV and atom and averaged over about 0.1 eV, is highest (1.91) at the upper end of that range. Unaveraged, it is under 0.002, as in a gap or a very light band, from about −1.27 to −0.87 eV."]}, "run_times": {"this_property": ["Our DFT code, r²SCAN+rVV10 single point with density of states (33 atoms, 96 k-points, 360-point k-mesh for the density of states): 2.6 min on 16 vCPUs (AMD EPYC)."]}}